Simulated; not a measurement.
{"formula": "LaTaO3(TeO3)", "space_group": "P-1", "property": "effective masses", "method": {"name": "r²SCAN without spin–orbit coupling or phonons, as the bare bands' conductivity masses, averaged over each edge's carriers at 300 K", "program": "The DFT code and BoltzTraP2 26.3.1"}, "notes": ["A carrier's mass is the harmonic mean over directions.", "The distance to the next band is the least at one k-point, among the states within 0.1 eV of the edge.", "Spin–orbit coupling on its heavy atoms can change the masses markedly.", "Values are capped at 50 mₑ. A heavier mass is only rough, and the interpolation's noise can make it far too light.", "Coordinates of k are in the reciprocal axes of the conventional cell.", "The remaining notes are on the crystal's structure and ground state.", "In a wide-gap oxide of Ti, V, Nb, Ta, Mo or W, the gap in r²SCAN is typically 0 to 15% below the measured edge of absorption, by our tests."], "caution": "Some of these results are doubtful; see the notes after them.", "values": {"electron_mass_mₑ": 6.7, "electron_masses_by_direction_mₑ": {"at 19° from [11−1]": 4.0, "at 23° from [1−10]": 8.4, "at 3° from [101]": 13}, "electron_density_of_states_mass_mₑ": 8.9, "effective_density_of_conduction_states_at_300_K_per_cm3": 6.6e+20, "conduction_bottom_at": "near k = (0.32, 0.02, −0.2)", "distance_to_the_next_conduction_band_eV": 0.07, "hole_mass_mₑ": 9.0, "hole_masses_by_direction_mₑ": {"at 7° from the normal to the ab plane": 3.5, "at 20° from [1−10]": 29, "at 24° from [110]": "over 50"}, "hole_density_of_states_mass_mₑ": 12, "effective_density_of_valence_states_at_300_K_per_cm3": 1.1e+21, "valence_top_at": "zone-boundary point k = (0.5, 0, 0)", "distance_to_the_next_valence_band_eV": 0.06}, "structure": {"cell": {"a": 6.791, "b": 7.431, "c": 10.785, "alpha": 79.68, "beta": 76.84, "gamma": 90.08}, "sites": [["La", "2i", 0.1778, 0.2156, 0.1523], ["La", "2i", 0.2607, 0.3609, 0.4933], ["Ta", "2i", 0.3135, 0.0466, 0.8015], ["Ta", "2i", 0.3212, 0.5417, 0.7991], ["Te", "2i", 0.1712, 0.7034, 0.1999], ["Te", "2i", 0.2368, 0.871, 0.498], ["O", "2i", 0.0036, 0.1024, 0.7861], ["O", "2i", 0.0094, 0.4821, 0.8147], ["O", "2i", 0.0328, 0.1774, 0.4044], ["O", "2i", 0.1094, 0.63, 0.3838], ["O", "2i", 0.2143, 0.7871, 0.8169], ["O", "2i", 0.248, 0.0644, 0.9703], ["O", "2i", 0.3126, 0.4492, 0.9654], ["O", "2i", 0.3205, 0.0431, 0.5907], ["O", "2i", 0.3464, 0.6509, 0.5751], ["O", "2i", 0.3576, 0.3157, 0.7193], ["O", "2i", 0.3971, 0.3888, 0.2589], ["O", "2i", 0.4128, 0.995, 0.2198]], "relaxed_in": "r²SCAN", "starting_structure": "a guess, made by putting other elements into another crystal's structure, and relaxing or resizing it with learned potentials"}, "ground_state": {"method": "r²SCAN", "program": "dft", "energy_above_hull_meV_per_atom": 1, "magnetic_order": "none"}, "notes_on_the_results": {"notes": ["The conduction band comes within 0.02 eV of its bottom at the zone-boundary point k = (0.5, 0, 0) too.", "Holes, whose edge lies at the zone-boundary point k = (0.5, 0, 0): 3.54 mₑ at 7° from the normal to the ab plane, 29.3 at 20° from [1−10] and 54 at 24° from [110], with a harmonic mean of 8.95. Their density-of-states mass, with all bands and valleys, is 12.1 mₑ. At the edge's own wavevector, the next band lies 0.29 eV lower. Among the states within 0.1 eV of the edge, that vertical distance falls to about 0.06 eV."], "on_the_method": {"known_error": "We have no test on bands as narrow as its electrons' and holes', whose masses depend strongly on the functional, and whose real carriers often hop as small polarons."}}, "run_times": {"this_property": ["r²SCAN single point with band energies, 6 runs (36 atoms, 24 k-points): from 23 s (bands at 1 k-point) to 79 s (bands at 320 k-points) on 16 vCPUs, summing to 5.3 min.", "BoltzTraP2, band interpolation and Boltzmann transport (36 atoms, 10 bands, 588 irreducible k-points): 8 s on 4 vCPUs (AMD EPYC).", "Together these used 86 vCPU-minutes."]}}